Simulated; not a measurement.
{"title": "Diffusion of Ta through hexagonal NbN, as an interstitial", "series": ["Guests in hexagonal NbN, between the sites", "Ta in conducting nitrides, between the sites"], "method": "Plane-wave PAW DFT in our DFT code, in a neutral periodic cell of the ideal crystal, of fixed size, at 0 K, with no zero-point energy or spin–orbit coupling. The learned potential PET-OMat-S 1.0 proposed starting structures, and gives none of the values. r²SCAN relaxed them with quicker settings: a 2×2×2 k-mesh, a smearing of 0.2 eV, coarser grids, larger cores for a host's late metals, and plane waves that fade out around 390 eV. r²SCAN's energies are single points at those structures, on a 6×6×6 mesh (interpolated from a coarser one) with that cutoff at 510 eV and a search for lower electronic and magnetic states, and are extrapolated from a smearing of 0.1 eV to none. PBEsol, RPBE and optB86b-vdW gave single points on the coarse mesh, with spin only where r²SCAN has moments and with those structures stretched to each one's own lattice, and take r²SCAN's correction for the mesh. Tantalum has 13 valence electrons.", "search": "Since a low form had been set aside, a wider search let a displaced atom go about 5.7 Å from the guest, in place of 4.7. That one is kept. In it the potential found 36 forms and tried 209 paths between them. Over all the searches, r²SCAN made 85 relaxations, screened the saddles that could matter by single points, and made 52 climbing-image elastic bands, from bent starts. No saddle's vibrations were calculated. The search lets the guest push out a host atom that stays near, but adds no other defect to the ideal crystal. This is diffusion through the perfect lattice, while in a real film grain boundaries are often much faster.", "definitions": "The migration barrier is the highest saddle of the lowest path found on which the guest can travel without end, over the defect's lowest form. The highest saddle over the guest's own element is the solution energy plus the barrier. The guest comes from body-centred cubic Ta. A relaxation volume is by how much the defect would swell the crystal at a fixed shape (which the bulk modulus also assumes), and directions are on the conventional cell's three axes.", "known_errors": "Interstitials' barriers in compounds haven't been checked against measurements. In tests, a final mesh 1.6 times as dense moved 9 barriers by 0.01 eV on average (0.4% of their size, and 0.03 eV at most), and 21 vacancies' formation energies by 0.03 eV on average (1.4% of their size, and 0.13 eV at most). Cells of twice the size moved 14 barriers by 0.09 eV on average (3.0% of their size, and 0.39 eV at most), and 12 vacancies' formation energies by 0.07 eV on average (2.3% of their size, and 0.29 eV at most). VASP in our DFT code's place moved 7 barriers by 0.01 eV on average (0.3% of their size, and 0.02 eV at most), and 4 vacancies' formation energies by 0.01 eV on average (0.3% of their size, and 0.02 eV at most). The search can miss a lower path or form. Of 53 routes that a test searched again, twice as hard and with other potentials, 4 ended with a saddle or a resting form over 0.1 eV lower, and 2 with one that much higher, by up to 23% of the barrier. ", "doubts": ["Some of these results are doubtful; see the notes after them."], "host": {"name": "hexagonal NbN", "structure": "WC type", "space_group": "P-6m2 (187)", "r²SCAN lattice constants, Å": [2.953, 2.953, 2.876], "r²SCAN bulk modulus, GPa": 332, "supercell": "128 sites, at least 11.5 Å from their images", "formation energy, eV per atom": {"r²SCAN": -1.33, "PBEsol": -1.33, "RPBE": -0.95, "optB86b-vdW": -1.34}, "r²SCAN mean Bader charges, e": {"Nb": 1.59, "N": -1.59}, "r²SCAN chemical potentials, in eV from the pure elements'": {"Nb-rich": {"Nb": 0.0, "N": -2.66}, "N-rich": {"Nb": -2.66, "N": 0.0}}}, "values": {"migration barrier, eV": {"r²SCAN": 2.92, "PBEsol": 2.77, "RPBE": 3.07, "optB86b-vdW": 2.65}, "solution energy, eV": {"r²SCAN": 11.34, "PBEsol": 11.31, "RPBE": 10.44, "optB86b-vdW": 11.23}, "highest saddle over the guest's own element, eV": {"r²SCAN": 14.26, "PBEsol": 14.08, "RPBE": 13.51, "optB86b-vdW": 13.89}, "directions": "That barrier is for travel along [0 0 1] or any equivalent.", "migration barrier in all three dimensions, eV": {"r²SCAN": 3.05, "PBEsol": 2.82, "RPBE": 3.17, "optB86b-vdW": 2.69}, "agreement": "r²SCAN, PBEsol, RPBE and optB86b-vdW put the migration barrier from 2.65 to 3.07 eV, a spread of 14% of r²SCAN's value."}, "rates": {"about": "Each is log₁₀ of a rate in s⁻¹, as ν exp(−E/kT) with that functional's energy. ν is 2.2 THz, the frequency in a sine-shaped well of the limiting hop's r²SCAN height, length and mass. That leaves out the entropy and the number of equivalent hops, which can add two or more decades, and an error of 0.1 eV is 0.75 decades at 400 °C.", "one interstitial's passages over the highest saddle": {"100 °C": {"r²SCAN": -27.1, "PBEsol": -25.1, "RPBE": -29.1, "optB86b-vdW": -23.5}, "400 °C": {"r²SCAN": -9.5, "PBEsol": -8.4, "RPBE": -10.6, "optB86b-vdW": -7.5}, "800 °C": {"r²SCAN": -1.4, "PBEsol": -0.7, "RPBE": -2.1, "optB86b-vdW": -0.1}}}, "the lowest form, in r²SCAN": {"form": "The guest is on a site of Nb, 0.11 Å from its centre. Empty or shared sites: Nb (3.1 Å from the guest), Nb (4.2 Å from the guest), Nb (4.2 Å from the guest), Nb (6.5 Å from the guest). An atom of Nb (3.0 Å from the guest) lies off the sites, 1.93 Å from an atom of N. An atom of Nb (3.4 Å from the guest) lies off the sites, 2.01 Å from an atom of N. An atom of Nb (4.8 Å from the guest) lies off the sites, 2.18 Å from an atom of N. An atom of Nb (5.1 Å from the guest) lies off the sites, 2.01 Å from an atom of N. An atom of Nb (5.6 Å from the guest) lies off the sites, 1.93 Å from an atom of N.", "guest's nearest atoms' distances, Å": {"N": [2.11, 2.16, 2.17, 2.19, 2.22, 2.25]}, "guest's Bader charge, e": 1.8, "guest's Bader volume, Å³": 11.2, "guest's moment, μB": 0.0, "relaxation volume, Å³": 33.4, "atoms around the guest (x y z from it, Å)": "N -0.30 1.55 1.41; N -0.21 1.59 -1.43; N -1.43 -0.82 -1.41; N -1.42 -0.82 1.45; N 1.53 -0.78 -1.41; N 1.53 -0.76 1.46; Nb 0.02 0.04 -2.85; Nb -1.40 -2.50 0.02; Nb 0.04 0.06 2.91; Nb -2.92 0.05 0.02; Nb 1.56 -2.49 0.03; Nb 1.32 2.49 0.92; Nb -1.50 2.59 0.00; Nb 3.04 0.08 0.03; Nb 1.54 2.62 -1.54"}, "the highest saddle, in r²SCAN": {"on a hop in which": "an atom of Nb moves 1.25 Å and the guest moves 1.14 Å", "guest's nearest atoms' distances, Å": {"N": [1.93, 1.96], "Nb": [2.24, 2.25]}, "guest's Bader charge, e": 1.01, "guest's Bader volume, Å³": 12.5, "guest's moment, μB": 0.0, "relaxation volume, Å³": 28.2, "atoms around the guest (x y z from it, Å)": "N 0.76 0.41 1.73; N 0.72 0.43 -1.77; Nb -1.54 1.61 -0.16; Nb 0.64 -2.15 0.04; Nb 2.20 1.26 -0.03; Nb -2.44 -1.42 -0.03; N -2.48 0.30 1.44; N -0.98 -2.30 1.48; N -0.97 -2.31 -1.52; N -2.48 0.28 -1.56; Nb -0.91 1.18 2.82; Nb 0.58 -1.39 2.86; Nb 0.57 -1.39 -2.89; Nb -0.91 1.18 -2.94; N -0.96 2.95 1.45; N 2.12 -2.29 1.52; N 2.09 -2.31 -1.53; N -0.90 2.96 -1.60"}, "path": {"about": "Energies here are r²SCAN's with the quicker settings, over form A, which is the lowest with the final ones. These hops can be repeated without end, and each round advances the guest by 2.88 Å along [0 0 1] on average.", "forms": {"A": {"energy, eV": 0.0, "form": "The guest is on a site of Nb, 0.11 Å from its centre. Empty or shared sites: Nb (3.1 Å from the guest), Nb (4.2 Å from the guest), Nb (4.2 Å from the guest), Nb (6.5 Å from the guest). An atom of Nb (3.0 Å from the guest) lies off the sites, 1.93 Å from an atom of N. An atom of Nb (3.4 Å from the guest) lies off the sites, 2.01 Å from an atom of N. An atom of Nb (4.8 Å from the guest) lies off the sites, 2.18 Å from an atom of N. An atom of Nb (5.1 Å from the guest) lies off the sites, 2.01 Å from an atom of N. An atom of Nb (5.6 Å from the guest) lies off the sites, 1.93 Å from an atom of N."}, "B": {"energy, eV": 1.62, "form": "The guest is on a site of Nb, 0.08 Å from its centre. Empty or shared site: N (3.8 Å from the guest). An atom of Nb (2.7 Å from the guest) lies off the sites, 1.83 Å from an atom of N. An atom of N (4.3 Å from the guest) lies off the sites, 1.83 Å from an atom of Nb."}, "C": {"energy, eV": 1.7, "form": "The guest is on a site of Nb, 0.27 Å from its centre. Empty or shared site: N (2.5 Å from the guest). An atom of N (2.3 Å from the guest) lies off the sites, 1.83 Å from an atom of Nb. An atom of Nb (2.4 Å from the guest) lies off the sites, 1.83 Å from an atom of N."}, "D": {"energy, eV": 2.53, "form": "The guest is on a site of Nb, 0.53 Å from its centre. Empty or shared site: Nb (3.4 Å from the guest). An atom of Nb (2.3 Å from the guest) lies off the sites, 1.88 Å from an atom of N. An atom of Nb (4.3 Å from the guest) lies off the sites, 2.03 Å from an atom of N."}, "E": {"energy, eV": 2.7, "form": "The guest lies off the sites, 1.38 Å from the nearest. Empty or shared sites: Nb (1.5 Å from the guest), Nb (1.5 Å from the guest). An atom of Nb (2.2 Å from the guest) lies off the sites, 2.05 Å from an atom of N. An atom of Nb (2.2 Å from the guest) lies off the sites, 2.05 Å from an atom of N."}, "F": {"energy, eV": 1.97, "form": "The guest lies off the sites, 1.17 Å from the nearest. Empty or shared site: N (1.2 Å from the guest). An atom of N lies off the sites, 1.83 Å from the guest."}}, "hops": [{"from": "B", "to": "C", "in which": "an atom of Nb moves 0.92 Å and an atom of N moves 0.74 Å", "top, eV": 2.66}, {"from": "C", "to": "D", "in which": "an atom of Nb moves 1.17 Å", "top, eV": 2.79}, {"from": "D", "to": "E", "in which": "an atom of Nb moves 1.14 Å and the guest moves 1.07 Å", "top, eV": 2.86}, {"from": "E", "to": "F", "in which": "the guest moves 1.28 Å", "top, eV": 2.91}, {"from": "F", "to": "E", "in which": "the guest moves 1.28 Å", "top, eV": 2.91}, {"from": "E", "to": "D", "in which": "an atom of Nb moves 1.25 Å and the guest moves 1.14 Å", "top, eV": 2.9}, {"from": "D", "to": "C", "in which": "an atom of Nb moves 1.17 Å", "top, eV": 2.79}, {"from": "C", "to": "B", "in which": "an atom of Nb moves 0.92 Å and an atom of N moves 0.74 Å", "top, eV": 2.66}]}, "notes_on_the_results": {"doubts": ["With the lowest interstitial the whole cell distorts (its far half by 0.13 Å), so that energy may depend much on the cell's size.", "The search stopped with hops still untried that might give a lower path."]}, "run_times": ["r²SCAN relaxation of the perfect supercell, in our DFT code (128 atoms): 78 s on 16 vCPUs (AMD EPYC).", "r²SCAN single points at the full cutoff, on the fine mesh with a search for lower electronic states, and on the coarse mesh, in our DFT code (128 atoms): 542 s on 16 vCPUs (AMD EPYC).", "single points in PBEsol, RPBE, optB86b-vdW, in our DFT code (128 atoms): 111 s on 8 vCPUs (AMD EPYC).", "relaxations of a reference crystal or molecule in each functional, in our DFT code, 8 runs (1 to 2 atoms): 5 to 19 s each on 8 vCPUs (AMD EPYC).", "a search for forms and paths with the learned potential PET-OMat-S 1.0, which only proposes structures, 2 runs (129 atoms): 2,383 to 3,940 s each on 8 vCPUs (AMD EPYC).", "a stretch of the search for the lowest path, which is many r²SCAN relaxations and elastic bands, in our DFT code, 8 runs (129 atoms): 2,713 to 4,768 s each on 16 vCPUs (AMD EPYC, Intel Xeon).", "a stretch of the search for the lowest path, which is many r²SCAN relaxations and elastic bands, in our DFT code, 2 runs (129 atoms): 569 to 2,545 s each on one H100.", "r²SCAN single points at the full cutoff, on the fine mesh with a search for lower electronic states, and on the coarse mesh, in our DFT code, 8 runs (129 atoms): 25 to 67 s each on one H100.", "single points in PBEsol, RPBE, optB86b-vdW, in our DFT code (129 atoms): 79 s on one H100."]}